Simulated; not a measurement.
{"material": "amorphous Si₈₂Mg₁₈ oxynitride with 38% N", "family": "silicate, aluminate and oxynitride glasses", "design": {"Al": 0, "Mg": 18, "Sr": 0, "La": 0, "Y": 0, "Sc": 0, "Ta": 0, "Ti": 0, "nitrogen": 38}, "nominal_atomic_percent": {"Si": 32.42, "Mg": 7.12, "O": 37.49, "N": 22.98}, "method": "One small cell of this glass, which a learned potential quenched from the melt. r²SCAN in the DFT code relaxed the atoms without spin, in a cell whose volume the potential had set, and HSE06 was run on the result. A gap lies between a cell's highest filled and lowest empty levels at Γ, so tail and defect states count. The formation energy is from the elements' crystals and O₂ and N₂ molecules, with no correction. The quench is many orders of magnitude faster than any real melt's, and the glass has no hydrogen or pores, so a deposited film may be denser or lighter. This composition may crystallise, unmix or lose nitrogen when it is really melted.", "check_against_measurements": "None of these values has been checked against measurements.", "atoms_in_the_cell": {"Mg": 6, "N": 18, "O": 29, "Si": 25}, "shows_crystalline_order": false, "formation_energy_ev_per_atom": -2.094, "r2scan_gap_ev": 3.648, "hse06_gap_ev": 4.563, "relaxation": {"converged": true, "steps": 5, "energy_change_ev": -0.105, "largest_force_left_ev_per_angstrom": 0.05}, "structure_from_the_learned_potential": {"cubic_cell_side_angstrom": 9.91, "positions_angstrom": {"Mg": [[9.011, 6.314, 6.901], [2.223, 6.272, 9.662], [4.122, 8.789, 0.013], [5.399, 9.715, 3.285], [8.632, 8.525, 8.746], [3.469, 3.653, 5.718]], "N": [[9.454, 2.274, 7.55], [6.2, 6.322, 3.886], [3.751, 7.11, 8.445], [6.623, 1.116, 1.577], [7.917, 7.853, 5.419], [3.316, 4.578, 9.177], [2.197, 9.072, 0.712], [5.26, 1.87, 3.849], [4.938, 2.746, 0.919], [4.364, 1.973, 6.554], [8.036, 9.792, 7.093], [9.481, 0.017, 1.998], [9.813, 0.178, 4.883], [0.498, 2.804, 0.229], [2.025, 6.718, 2.111], [3.837, 5.048, 4.147], [9.049, 6.406, 3.14], [2.451, 3.953, 1.921]], "O": [[8.039, 6.66, 8.577], [0.11, 0.196, 9.23], [4.281, 8.555, 2.157], [9.208, 4.6, 5.537], [5.803, 8.263, 7.335], [7.446, 9.091, 0.221], [6.945, 6.181, 1.206], [9.821, 7.795, 0.637], [8.105, 4.315, 9.733], [1.321, 5.253, 4.129], [0.085, 8.013, 7.035], [5.907, 9.835, 5.293], [6.98, 1.837, 8.767], [5.898, 5.244, 8.833], [3.381, 9.436, 7.226], [0.425, 5.454, 0.596], [4.68, 0.673, 9.108], [0.132, 4.763, 7.994], [2.217, 1.556, 8.349], [7.033, 2.18, 6.119], [1.869, 9.137, 3.397], [6.623, 3.928, 2.641], [7.224, 8.693, 2.91], [1.301, 1.68, 2.841], [4.569, 5.34, 1.601], [4.167, 7.489, 5.551], [1.65, 3.437, 6.169], [9.696, 3.761, 2.776], [4.709, 5.235, 6.579]], "Si": [[0.215, 3.651, 6.698], [7.236, 5.697, 9.569], [6.82, 8.899, 6.277], [0.593, 0.3, 3.409], [3.65, 1.055, 7.743], [6.02, 5.43, 2.366], [9.273, 9.028, 5.981], [5.853, 2.488, 2.425], [3.806, 4.046, 0.798], [7.635, 7.32, 3.792], [7.862, 1.582, 7.399], [2.583, 5.261, 3.073], [2.655, 8.379, 2.197], [0.565, 9.341, 0.714], [4.409, 5.501, 8.263], [7.774, 9.696, 1.646], [5.864, 1.577, 0.02], [4.791, 6.05, 5.027], [4.181, 8.047, 7.097], [9.682, 4.928, 3.926], [0.668, 1.696, 8.799], [9.693, 4.267, 9.574], [1.027, 2.993, 1.938], [0.265, 6.638, 1.768], [5.603, 1.618, 5.47]]}}, "structure_relaxed_by_dft": {"cubic_cell_side_angstrom": 9.91, "positions_angstrom": {"Mg": [[8.998, 6.335, 6.89], [2.251, 6.277, 9.681], [4.113, 8.802, 0.034], [5.397, 9.71, 3.294], [8.636, 8.518, 8.731], [3.447, 3.613, 5.663]], "N": [[9.447, 2.279, 7.55], [6.183, 6.332, 3.874], [3.757, 7.084, 8.434], [6.629, 1.109, 1.582], [7.917, 7.853, 5.431], [3.324, 4.568, 9.177], [2.213, 9.13, 0.735], [5.249, 1.877, 3.856], [4.941, 2.75, 0.934], [4.365, 1.983, 6.566], [8.026, 9.793, 7.101], [9.497, 0.014, 2.007], [9.794, 0.216, 4.893], [0.5, 2.803, 0.226], [2.028, 6.739, 2.107], [3.831, 5.044, 4.144], [9.053, 6.413, 3.138], [2.446, 3.962, 1.92]], "O": [[8.047, 6.652, 8.581], [0.112, 0.196, 9.223], [4.271, 8.543, 2.168], [9.197, 4.599, 5.518], [5.803, 8.253, 7.357], [7.485, 9.045, 0.243], [6.933, 6.161, 1.193], [9.86, 7.798, 0.618], [8.096, 4.294, 9.72], [1.321, 5.26, 4.113], [0.074, 8.028, 7.04], [5.901, 9.835, 5.311], [6.965, 1.835, 8.773], [5.893, 5.228, 8.82], [3.385, 9.435, 7.23], [0.407, 5.453, 0.574], [4.669, 0.676, 9.129], [0.136, 4.761, 7.971], [2.218, 1.562, 8.347], [7.036, 2.186, 6.119], [1.886, 9.149, 3.433], [6.62, 3.925, 2.653], [7.246, 8.703, 2.922], [1.321, 1.697, 2.862], [4.576, 5.323, 1.591], [4.178, 7.496, 5.549], [1.632, 3.415, 6.136], [9.69, 3.755, 2.772], [4.691, 5.211, 6.557]], "Si": [[0.209, 3.647, 6.68], [7.225, 5.677, 9.561], [6.814, 8.899, 6.29], [0.608, 0.312, 3.434], [3.652, 1.055, 7.74], [6.018, 5.416, 2.363], [9.278, 9.055, 5.989], [5.863, 2.481, 2.434], [3.805, 4.038, 0.794], [7.63, 7.326, 3.801], [7.845, 1.584, 7.404], [2.59, 5.276, 3.062], [2.649, 8.413, 2.215], [0.579, 9.355, 0.715], [4.409, 5.475, 8.238], [7.796, 9.696, 1.648], [5.856, 1.584, 0.036], [4.773, 6.049, 5.025], [4.179, 8.043, 7.104], [9.69, 4.924, 3.915], [0.668, 1.695, 8.794], [9.683, 4.254, 9.553], [1.03, 2.991, 1.943], [0.271, 6.644, 1.748], [5.6, 1.623, 5.475]]}}, "run_times": ["a learned potential's quench at 7 K/ps in LAMMPS, 4 melts to a run, 4 runs (399 to 402 atoms): 4,402 to 4,621 s each on 4 vCPUs (AMD EPYC).", "a learned potential's quench of 6 small cells in LAMMPS (78 atoms): 342 s on 4 vCPUs (AMD EPYC).", "r²SCAN relaxation, 6 runs (78 to 79 atoms): 23 to 65 s each on 16 vCPUs (AMD EPYC, Intel Xeon).", "r²SCAN single point, 6 runs (78 to 79 atoms): 5 to 9 s each on 16 vCPUs (AMD EPYC).", "HSE06 single point, 6 runs (78 to 79 atoms): 12 to 45 s each on 16 vCPUs (AMD EPYC, Intel Xeon)."]}